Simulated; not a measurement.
{"reaction": "HN(CH3)2 + Si(OCH3)(OSiH3)3 → CH3OH + Si(OSiH3)3(N(CH3)2)", "site": "Si(OCH3)(OSiH3)3 stands for a methoxy group. The surface is silica.", "what": "Exchange. It breaks H–N and Si–O, and makes H–O and Si–N.", "about": "In area-selective deposition, unwanted growth often starts at a few sites or flaws of the surface that should stay bare. This is one first reaction at such a site, of a precursor, a fragment of one, an inhibitor, a co-reactant or a by-product. The second reactant is a small molecule that stands for one site of a surface, and its other groups only cap the bonds that would go on into the solid. It's free in the gas, so it lacks the solid's stiffness, crowding and neighbouring sites, and a cap that bends round and binds can set a value or a trend. Each molecule is taken as a monomer, though some dimerise, as many of Al's do. The entropies and rates are those of two free molecules, so they don't give a chance of sticking to a surface. The reaction was listed by rule, so the same pair may react faster in another way, and its molecules may never have been made. A complex may be held by a cap, and needn't be the lowest. Formulas show which atoms were joined at the start, and no multiple bonds.", "method": {"program": "PySCF 2.15.1, in Gaussian basis sets with density fitting. Elements beyond Kr have scalar-relativistic core potentials, and lighter ones no relativity.", "search": "The learned potential OrbMol-v2 searched each molecule's shapes, conformers and spins. It sought the path from random guesses with the bonds half made, and by drawing the free molecules together, and followed each saddle down on both sides. Isomers of one complex are taken to interconvert freely.", "structures": "The lowest few forms of each molecule and the lowest path's saddles were relaxed in ωB97X-D3(BJ), in def2-TZVP with def2-SVP on C and H. So were that path's intermediates, and the reactants' complex and the deepest one where the potential binds them by over 34 kJ/mol, in one whole spin. That functional also gave the harmonic vibrations (by finite differences), the dipoles, the Mayer bond orders and the Hirshfeld charges, whose free atoms are spherical, spin-restricted Hartree–Fock ones.", "energies": "Single points on those structures in def2-TZVPD, with no counterpoise correction. ωB97M-V is the main method, and each molecule has the spin that is lowest in it. Open shells are unrestricted, and so is a singlet saddle, pair's complex or molecule with a partly filled d shell, where ωB97X-D3(BJ) finds that lower. Those states were tested for stability only in that functional, from which the others start. The d⁰ molecules of Cr, Ru and Os were tested too, unless a doubt says otherwise, but are taken as open shells only where all four functionals prefer that by 8 kJ/mol or more, since exact exchange favours it. Other singlet molecules are restricted and untested. r²SCAN has no exact exchange, and usually puts barriers too low. Spin–orbit coupling is left out, but for the levels of free O, OH and halogen atoms, which are from separate first-order PBE0 runs in our DFT code.", "thermal_terms": "Ideal gases at 1 bar, of rigid rotors with unscaled harmonic vibrations, each in one conformer. The entropy of modes under about 100 cm⁻¹ is damped by Grimme's formula. All the methods share these terms.", "rates": "Transition-state theory from the free reactants over each saddle, with Eckart's tunnelling. That is in series with their meeting, as hard spheres 5 Å across, and with the products' parting, by detailed balance with such a meeting (or for a single product, with its falling apart at kT/h). They're forward rates, in the limit of high pressure, with any complex in a steady state. An error of 10 kJ/mol changes one eightfold at 300 °C. The shared entropies' error can be tenfold too, and isn't in the spread."}, "known_errors": ["Against measurements on small molecules, ωB97M-V missed three of our five marks. Its reaction enthalpies are off by 7 kJ/mol on average (8%) in 27 cases with no transition metal, which passed, and by 20 (24%) in 14 with one, which missed. Its 16 rates of abstraction are off threefold on average, which passed. Its 12 other rates are off twentyfold, and their changes between like cases by 106%, which missed. The worst are its only two of transition metals: Ti(NMe2)4 with NH3 is ten million times too slow, for no known reason, and Fe(CO)4 with H2, which changes spin, 20,000 times too fast. Its 20 activation energies are off by 7 kJ/mol (42%), which missed. In that order CCSD(T), which lacks that Ti case, is off by 6%, 16%, elevenfold, eightfold and 21%. Four more cases have no calculated rate. Nearly all the rates are of silanes and germanes, and none is of Mo, W, Ru, Rh or Ir, nor of an exchange between centres, a silylation, an addition to an oxo or a transfer of O.", "In 47 random cases with a rate, most of them small, a separate search from other random starts gave one over ten times higher in 1 (2%), by 300,000 times, and over ten times lower in 2.", "DFT refines only the potential's lowest saddle for a stage, unless that fails. ", "No site's model was checked against a measurement on a surface. So a small difference between two sites may be chance."], "molecules": {"HN(CH3)2": {"spin": "singlet", "reacting_bonds": ["H–N 1.01 Å, order 0.98"], "dipole_D": 1.07, "symmetry_number": 1}, "Si(OCH3)(OSiH3)3": {"spin": "singlet", "reacting_bonds": ["Si–O 1.62 Å, order 1.24"], "charges_e": ["Si +0.60"], "dipole_D": 1.13, "symmetry_number": 1}, "CH3OH": {"spin": "singlet", "reacting_bonds": ["H–O 0.96 Å, order 0.98"], "dipole_D": 1.78, "symmetry_number": 1}, "Si(OSiH3)3(N(CH3)2)": {"spin": "singlet", "reacting_bonds": ["Si–N 1.69 Å, order 1.21"], "charges_e": ["Si +0.57"], "dipole_D": 1.27, "symmetry_number": 1}}, "reaction_enthalpy_at_298_K_kJ_mol": {"ωB97M-V": 44.0, "PW6B95-D3(BJ)": 44.0, "PBE0-D3(BJ)": 40.4, "r²SCAN-D4": 46.9, "range": "6.5 kJ/mol, 15% of their mean size", "signs": "agree"}, "of_which_zero_point_kJ_mol": -2.5, "reaction_entropy_at_298_K_J_mol_K": -12.1, "ωB97M-V_reaction_free_energy_at_1_bar_kJ_mol": {"100 °C": 48.3, "200 °C": 49.0, "300 °C": 49.6, "400 °C": 50.1}, "paths": [{"whole_spin": "singlet", "tries": 372, "path": "The lowest found. A lower one may exist.", "stages": [{"imaginary_mode_cm-1": "125i", "enthalpy_over_the_free_reactants_at_298_K_kJ_mol": {"ωB97M-V": 79.6, "PW6B95-D3(BJ)": 80.0, "PBE0-D3(BJ)": 81.0, "r²SCAN-D4": 82.8, "range": "3.2 kJ/mol, 4% of their mean size", "signs": "agree"}, "of_which_zero_point_kJ_mol": 13.6, "entropy_at_298_K_J_mol_K": -242.1, "parting": ["H–N 1.02 Å, order 0.90", "Si–O 2.26 Å, order 0.20"], "forming": ["H–O 2.05 Å, order 0.03", "Si–N 1.88 Å, order 0.79"], "charge_on_the_first_reactants_atoms_e": 0.46, "structure_Å": "C 0.00 0.00 0.00; H -0.42 -0.38 -0.94; H 0.48 0.97 -0.17; H 0.73 -0.72 0.40; N -1.11 0.19 0.97; H -0.73 0.68 1.78; C -1.73 -1.09 1.39; H -0.97 -1.73 1.87; H -2.14 -1.59 0.51; H -2.55 -0.88 2.09; C -0.27 3.03 2.75; H 0.81 3.17 2.51; H -0.64 3.97 3.20; H -0.35 2.24 3.52; O -0.99 2.70 1.59; Si -2.35 1.43 0.31; O -3.48 1.63 1.44; Si -3.65 2.79 2.62; H -2.84 2.45 3.81; H -5.08 2.73 3.01; H -3.34 4.15 2.13; O -3.04 0.39 -0.77; Si -3.26 0.59 -2.39; H -1.95 0.59 -3.09; H -4.00 1.83 -2.70; H -4.04 -0.58 -2.86; O -1.76 2.60 -0.61; Si -0.64 3.76 0.01; H 0.80 3.34 0.16; H -1.03 4.95 0.82; H -0.52 4.44 -1.34"}, {"saddle_between": "an intermediate that of the reacting bonds has only the old H–N and the new Si–N and the products' complex, by descents on the potential, whose saddle is like this one", "imaginary_mode_cm-1": "286i", "enthalpy_over_the_free_reactants_at_298_K_kJ_mol": {"ωB97M-V": 62.5, "PW6B95-D3(BJ)": 66.1, "PBE0-D3(BJ)": 56.4, "r²SCAN-D4": 56.7, "range": "9.7 kJ/mol, 16% of their mean size", "signs": "agree"}, "of_which_zero_point_kJ_mol": 3.4, "entropy_at_298_K_J_mol_K": -235.0, "parting": ["H–N 1.16 Å, order 0.63", "Si–O 2.71 Å, order 0.06"], "forming": ["H–O 1.37 Å, order 0.34", "Si–N 1.82 Å, order 0.88"], "charge_on_the_first_reactants_atoms_e": 0.33, "structure_Å": "C 0.00 0.00 0.00; H -0.20 0.83 0.69; H 0.25 0.40 -0.99; H -0.90 -0.63 -0.09; N 1.13 -0.80 0.51; H 2.14 -0.23 0.44; C 0.92 -1.27 1.89; H 0.04 -1.93 1.94; H 1.81 -1.81 2.23; H 0.75 -0.40 2.55; C 4.13 1.11 0.12; H 4.91 1.19 -0.66; H 4.64 1.20 1.11; H 3.45 1.97 0.01; O 3.44 -0.10 0.02; Si 1.73 -2.11 -0.59; O 3.12 -2.57 0.02; Si 4.52 -1.74 0.56; H 5.51 -1.18 -0.40; H 4.46 -1.12 1.92; H 5.23 -3.02 0.92; O 1.76 -1.46 -2.07; Si 2.76 -0.40 -2.85; H 4.19 -0.72 -2.64; H 2.45 0.99 -2.43; H 2.43 -0.53 -4.29; O 0.64 -3.30 -0.54; Si 0.71 -4.85 0.04; H 1.75 -5.62 -0.68; H 1.00 -4.82 1.49; H -0.63 -5.45 -0.19"}], "lowest_complexes_found": [{"what": "the reactants' complex", "enthalpy_over_the_free_reactants_at_298_K_kJ_mol": {"ωB97M-V": -29.1, "PW6B95-D3(BJ)": -28.9, "PBE0-D3(BJ)": -27.1, "r²SCAN-D4": -25.9, "range": "3.2 kJ/mol, 12% of their mean size", "signs": "agree"}, "entropy_at_298_K_J_mol_K": -190.6, "parting": ["H–N 1.01 Å, order 0.95", "Si–O 1.63 Å, order 1.23"], "forming": ["H–O 2.49 Å, order 0.00", "Si–N 3.23 Å, order 0.00"], "charge_on_the_first_reactants_atoms_e": 0.1}, {"what": "an intermediate that of the reacting bonds has only the old H–N and the new Si–N", "enthalpy_over_the_free_reactants_at_298_K_kJ_mol": {"ωB97M-V": 69.1, "PW6B95-D3(BJ)": 72.2, "PBE0-D3(BJ)": 65.8, "r²SCAN-D4": 66.6, "range": "6.4 kJ/mol, 9% of their mean size", "signs": "agree"}, "entropy_at_298_K_J_mol_K": -227.9, "parting": ["H–N 1.08 Å, order 0.77", "Si–O 2.68 Å, order 0.06"], "forming": ["H–O 1.56 Å, order 0.21", "Si–N 1.84 Å, order 0.84"], "charge_on_the_first_reactants_atoms_e": 0.39}]}], "rates": {"°C": [100, 200, 300, 400], "log10_rate_constant_cm3_per_molecule_and_s": {"ωB97M-V": [-30.0, -27.3, -25.5, -24.2], "PW6B95-D3(BJ)": [-30.1, -27.4, -25.5, -24.2], "PBE0-D3(BJ)": [-30.2, -27.5, -25.6, -24.3], "r²SCAN-D4": [-30.5, -27.7, -25.8, -24.4], "range": [0.5, 0.4, 0.3, 0.2]}, "ωB97M-V_log10_chance_per_collision": [-20.6, -17.9, -16.1, -14.9], "ωB97M-V_limited_at_300_°C_by": "a saddle", "ωB97M-V_tunnelling_factor_at_the_highest_saddle": [1.0, 1.0, 1.0, 1.0]}, "doubts": ["Some of these results are doubtful; see the notes after them."], "notes_on_the_results": {"doubts": ["The highest saddle is also held by another of the model's groups (O–Si 1.94 Å, order 0.50). Unless that is a neighbouring group of the site itself, a surface may not offer it, so the saddle may lie too low."]}, "run_times": ["search over shapes, conformers and spins, with the learned potential OrbMol-v2, 3 runs (6 to 21 atoms): 12 to 102 s each on 4 vCPUs (AMD EPYC).", "ωB97X-D3(BJ) relaxations and vibrations, and single points in four functionals, in PySCF, 2 runs (6 to 10 atoms): 31 to 95 s each on 4 vCPUs (AMD EPYC).", "ωB97X-D3(BJ) relaxations and vibrations, and single points in four functionals, in PySCF, 2 runs (21 to 25 atoms): 1,387 to 3,563 s each on 16 vCPUs (AMD EPYC).", "search over shapes, conformers and spins, with the learned potential OrbMol-v2 (25 atoms): 79 s on 16 vCPUs (Intel Xeon).", "search for a reaction's path, with the learned potential OrbMol-v2, 2 runs (31 atoms): 1,989 to 4,513 s each on 16 vCPUs (AMD EPYC).", "ωB97X-D3(BJ) saddle search and vibrations, and single points in four functionals, in PySCF, 2 runs (31 atoms): 2,460 to 3,114 s each on 32 vCPUs (AMD EPYC, Intel Xeon).", "ωB97X-D3(BJ) relaxation of a complex, its vibrations, and single points in four functionals, in PySCF, 2 runs (31 atoms): 2,945 to 3,151 s each on 32 vCPUs (AMD EPYC)."]}